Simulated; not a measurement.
{"film": "amorphous In–Ga–Zn oxide (In:Ga:Zn = 3:2:1)", "defect": "one H in an oxygen vacancy", "series": "Single H atoms in oxygen vacancies in amorphous In–Ga–Zn oxide (In:Ga:Zn = 3:2:1), from site to site", "method": "Plane-wave PAW DFT in our DFT code, at the one k-point (¼, ¼, ¼) and at the film's own fixed lattice. r²SCAN found the structures, with the middle of a smooth cutoff at 330 eV in the searches and then at 540 eV. HSE06, DD-PBE0 and HISS are single points at those structures, at 510 eV. DD-PBE0 has 1/ε∞ = 0.267 of exact exchange, by the film's calculated ε∞, and HISS is a double range-separated hybrid. An even number of electrons was relaxed without spin, and then tested for a lower magnetic state in r²SCAN, but in the hybrids only at saddles with a narrow gap. \"HSE06, relaxed\" is no single point, but has each structure converged again in HSE06. At each charge DFT relaxed starting structures about the site, and for a full shell that stayed there a learned potential proposed more. The lowest form at the site was taken, which needn't be the lowest in the cell. Where hops were searched, it then settled, step by step, into any lower minimum that it reaches with its electrons kept, either over less than 0.2 eV or, if that minimum is no hop away, by a way no higher than its lowest hop. Values are for the settled form unless they say otherwise. Only forms with the H on metal were searched, and a hydroxyl beside trapped electrons may lie lower. Further electrons count as the defect's if a metal within 4.2 Å of the H has a good share of them, so their trap may be a new bond beside it. Some starts at −1 moved metals or an O by 1 to 3 Å to make room for one, and how fast such a form arises is unknown. The learned potential followed up only the first round of those starts, and only where that gave a new or lower form. A hop moves an O or H by over 1.5 Å to another site, or changes what an H is bonded to. It keeps any trapped electrons at every minimum and saddle on its way, and in r²SCAN has a barrier back of at least 0.15 eV. Its barrier is r²SCAN's highest saddle over the start, with no zero-point energy or correction for images. Where it has several, those within 0.1 eV of that one were tested too, and some lower ones, as where its prefactor is large. Its rate adds the waiting time over any of them that lengthens the wait by a quarter or more in some method. An untested one may still be the slowest. A rate is along that one way, and counts no time in any minimum but the start. A hop's end may fall further. A single hop may be undone, so these aren't the activation energies of diffusion. Climbing-image nudged elastic bands (NEBs) ran towards the likeliest neighbouring minima. A saddle was sought at each hump, and any that converged was relaxed down both sides, until saddles, or NEBs with no hump, joined the two ends, or a few rounds had run. The lowest hops found are given, with each sort of end in turn. Rates are from harmonic transition-state theory with quantum modes and no thermal expansion, times Skodje and Truhlar's tunnelling factor for a parabolic barrier. A prefactor is one saddle's rate divided by exp(−barrier/kT), so it includes the zero-point energy, which the barrier leaves out. Every method's rate has r²SCAN's prefactor, in which any other mode within 15 cm⁻¹ of zero counts as 15. The modes are the whole cell's, at the lower cutoff. Structures and charges are r²SCAN's. In, Ga and Zn count as bonded to O within 2.65, 2.35 and 2.5 Å, and to H within 2.45, 2.2 and 2.25. A bond to O is broken or made if it passes that by 0.15 Å on both sides. Coordinates are in Å from the O, the vacant site, the H or the middle of two H.", "film's_making": "The film is modelled by 8 cubic, periodic and stoichiometric cells of 174 atoms, with no surface and no hydrogen of their own. A learned potential cooled each from a melt, at 10 K/ps from 1,900 to 700 K, at no pressure. r²SCAN relaxed the cells to zero pressure, though a cube keeps a shear stress of about 1 GPa, and aged them: it put a vacancy (neutral, and +2) or a proton at each O, or a hydride beside each metal atom, relaxed, undid that and relaxed again, and kept any form that was over 0.04 eV lower with no O–O or metal–metal bond. A wider search can still find lower ones. A sputtered or ALD film isn't made so, and its structure may differ.", "known_errors": "At 34 sites r²SCAN's search was repeated with twice the effort and another seed. Of their 50 lowest barriers, 37 stayed within 0.05 eV. The rest moved by a median of 24%, and three several-fold, mostly as the defect began in another form. At the full cutoff and with opposite finite differences, 12 hops' r²SCAN prefactors moved by 0.08 of a decade (root mean square; 20%), but the harmonic approximation itself wasn't tested. Converged again in cells eight times as large, in r²SCAN at the lower cutoff, 61 barriers moved by 0.10 eV (root mean square; 12% of their mean), and most where the defect rearranges the film widely. Nine more had saddles whose filled level lay over r²SCAN's conduction edge or within 0.3 eV of it, and at least four of those ionised. Even with their electrons kept at the defect, the nine fell by 25% on average (17% in HSE06 at those structures), and two by over 75%. At the same structures, 31 r²SCAN barriers differed in VASP by 0.05 eV (root mean square; 6%). Against the RPA at the same structures, 36 barriers of defects with H were on average 12% lower in r²SCAN, and 7 to 8% in HSE06 and DD-PBE0, while HISS's scattered by 12%. For 24 of bare vacancies, the root mean square difference was 5% in HSE06 and DD-PBE0, 10% in r²SCAN and 14% in HISS.", "lab_check": "We found no measured barrier or rate that is known to be this defect's, so these values are unchecked. Models of films' anneals and transistors' drift that were built on like calculations have missed their tests against measurements.", "cell": {"atoms": "In36 Ga24 Zn12 O102", "side_Å": 13.07, "film's_density_g/cm³": 6.15}, "site": "cell 7, site 80 (In2Ga2), an O that was chosen at random, apart from its cell's others", "charges": [{"charge": "+1", "start": {"vacant_O_site_in_the_perfect_film": {"its_metals_(and_how_many_O_each_has)": "Ga at 1.88 Å (4 O), Ga at 1.89 Å (4 O), In at 2.25 Å (6 O), In at 2.29 Å (6 O)", "Bader_charge_e": -1.33, "electron's_potential_energy_over_the_mean_at_O_eV": -0.44}, "hydrogen_is": "H on metal", "hydrogen": [{"nearest_O_Å": 2.597, "its_metals": "Ga at 1.64 Å (3 O), Ga at 1.73 Å (3 O)", "Bader_charge_e": -0.44}]}, "search": "91 relaxations at neighbouring places, 83 NEBs and 101 saddles", "ionising": "It can give electrons to the conduction band, as it becomes a hydroxyl. In r²SCAN the lowest such way found has its top 1.75 eV over the start. That is only an upper bound, and has no rate, since the band lies well over its true edge at this k-point.", "hops": [{"hop": "from H on metal to a hydroxyl", "saddles_on_the_way": 1, "H_moves_Å": [1.81], "film's_change": {"furthest_move": "O by 0.34 Å", "bonds_broken": "1 Ga–O"}, "saddle": {"its_unstable_mode_moves_most": "H", "hydrogen": [{"nearest_O_Å": 1.528, "its_metals": "Ga at 1.92 Å (3 O), Ga at 1.96 Å (3 O)", "Bader_charge_e": -0.04}], "atoms_within_3.5_Å_of_the_moving_H_xyz": "H 0.00 0.00 0.00; O -0.47 1.38 -0.45; Ga 1.75 -0.04 0.80; Ga 0.02 -1.95 0.13; O 2.25 1.08 -0.61; O 0.31 -0.43 -2.62; In 0.82 1.74 -2.14; O 1.39 0.15 2.59; O -2.35 -0.66 1.81; O -1.57 -2.54 -0.60; Ga -1.37 2.68 0.50; O 0.02 -2.62 1.89; O 1.47 -2.92 -0.76; In -3.14 -1.24 0.03; O -3.21 0.58 -1.20", "imaginary_wavenumber_cm⁻¹": 1233}, "end": {"hydrogen_is": "a hydroxyl", "hydrogen": [{"nearest_O_Å": 0.97, "next_O_Å": 2.73, "between_those_O_Å": 2.86, "nearest_O's_metals": "Ga at 1.92 Å (5 O), In at 2.28 Å (6 O)", "Bader_charge_e": 0.56}], "trapped_electrons": {"of_the_highest_filled_level": "Ga with 3 O has 19% (and gains 0.62 e), Ga with 3 O has 16% (and gains 0.54 e)", "closest_of_those_metals": "Ga–Ga at 2.46 Å, against 2.93 in the perfect film"}}, "end_over_the_start_eV": {"r²SCAN": -0.47, "HSE06": -0.5, "DD-PBE0": -0.5, "HISS": -0.42, "HSE06, relaxed": -0.47}, "barrier_eV": {"r²SCAN": 0.97, "HSE06": 1.0, "DD-PBE0": 1.02, "HISS": 1.15, "HSE06, relaxed": 1.01}, "barrier's_range_across_methods": {"eV": 0.18, "percent_of_their_mean": 18}, "repeats": [{"method": "Exact exchange with RPA correlation in our DFT code, on r²SCAN's orbitals, with a screening cutoff of 200 eV and at the same k-point and structures. The program warns of so coarse a mesh, but in one InGaZnO₄ cell a 2×2×2 one moved a level and two barriers by under 0.01 eV (about 1% of a barrier).", "barrier_eV": 1.14}], "zero-point_change_eV": -0.09, "rates": {"100 °C": {"prefactor_THz": 300.0, "log10_of_the_rate_per_second": {"r²SCAN": 1.4, "HSE06": 1.0, "DD-PBE0": 0.7, "HISS": -1.1, "HSE06, relaxed": 0.8}, "range_in_decades": 2.5, "H's_rate_over_D's": 4.4}, "250 °C": {"prefactor_THz": 90.0, "log10_of_the_rate_per_second": {"r²SCAN": 4.6, "HSE06": 4.3, "DD-PBE0": 4.1, "HISS": 2.8, "HSE06, relaxed": 4.2}, "range_in_decades": 1.8, "H's_rate_over_D's": 2.4}, "400 °C": {"prefactor_THz": 56.0, "log10_of_the_rate_per_second": {"r²SCAN": 6.5, "HSE06": 6.3, "DD-PBE0": 6.1, "HISS": 5.1, "HSE06, relaxed": 6.2}, "range_in_decades": 1.4, "H's_rate_over_D's": 1.9}}}, {"hop": "from H on metal to a hydroxyl", "saddles_on_the_way": 3, "H_moves_Å": [2.13], "film's_change": {"furthest_move": "Ga by 1.28 Å", "move_over_0.5_Å": "1 Ga, 1 Zn, 1 O and 1 In", "bonds_broken": "2 Ga–O and 2 Zn–O", "bonds_made": "1 In–O, 3 Ga–O and 1 Zn–O"}, "saddle": {"its_unstable_mode_moves_most": "H", "hydrogen": [{"nearest_O_Å": 1.434, "next_O_Å": 2.61, "between_those_O_Å": 3.16, "nearest_O's_metals": "Ga at 1.88 Å (4 O), In at 2.18 Å (5 O), In at 2.49 Å (6 O)", "its_metals": "Ga at 1.84 Å (3 O), Ga at 2.05 Å (3 O)", "Bader_charge_e": -0.02}], "atoms_within_3.5_Å_of_the_moving_H_xyz": "H 0.00 0.00 0.00; O 0.21 0.25 -1.40; Ga -0.12 -1.43 1.15; Ga 0.67 1.17 1.55; O -0.44 2.46 0.76; O 1.35 -2.29 0.28; O 2.01 1.76 0.36; In 1.67 -1.33 -1.71; O -1.82 -2.19 0.67; Ga -1.02 0.12 -2.82; In 0.81 2.66 -1.15; O -0.02 -1.85 2.95; O -3.24 1.29 -0.06", "imaginary_wavenumber_cm⁻¹": 1204}, "end": {"hydrogen_is": "a hydroxyl", "hydrogen": [{"nearest_O_Å": 0.975, "next_O_Å": 2.86, "between_those_O_Å": 3.37, "nearest_O's_metals": "Ga at 1.92 Å (5 O), In at 2.25 Å (6 O)", "Bader_charge_e": 0.55}], "trapped_electrons": {"of_the_highest_filled_level": "Ga with 3 O has 18% (and gains 0.67 e), Ga with 3 O has 15% (and gains 0.49 e)", "closest_of_those_metals": "Ga–Ga at 2.52 Å, against 2.93 in the perfect film"}}, "end_over_the_start_eV": {"r²SCAN": 0.16, "HSE06": 0.17, "DD-PBE0": 0.2, "HISS": 0.43, "HSE06, relaxed": 0.17}, "barrier_eV": {"r²SCAN": 1.07, "HSE06": 1.2, "DD-PBE0": 1.24, "HISS": 1.54, "HSE06, relaxed": 1.23}, "barrier's_range_across_methods": {"eV": 0.46, "percent_of_their_mean": 37}, "zero-point_change_eV": -0.14, "rates": {"100 °C": {"prefactor_THz": 1300.0, "log10_of_the_rate_per_second": {"r²SCAN": 0.6, "HSE06": -1.1, "DD-PBE0": -1.7, "HISS": -5.7, "HSE06, relaxed": -1.4}, "range_in_decades": 6.3, "H's_rate_over_D's": 4.0}, "250 °C": {"prefactor_THz": 330.0, "log10_of_the_rate_per_second": {"r²SCAN": 4.2, "HSE06": 2.9, "DD-PBE0": 2.5, "HISS": -0.3, "HSE06, relaxed": 2.7}, "range_in_decades": 4.5, "H's_rate_over_D's": 2.3}, "400 °C": {"prefactor_THz": 190.0, "log10_of_the_rate_per_second": {"r²SCAN": 6.2, "HSE06": 5.3, "DD-PBE0": 5.0, "HISS": 2.8, "HSE06, relaxed": 5.1}, "range_in_decades": 3.5, "H's_rate_over_D's": 1.9}}}, {"hop": "H moves among the metals", "saddles_on_the_way": 1, "H_moves_Å": [2.65], "film's_change": {"furthest_move": "O by 1.50 Å", "move_over_0.5_Å": "3 O", "bonds_broken": "2 In–O and 1 Ga–O", "bonds_made": "2 In–O and 3 Ga–O"}, "saddle": {"its_unstable_mode_moves_most": "H", "hydrogen": [{"nearest_O_Å": 2.357, "its_metals": "Ga at 1.55 Å (4 O)", "Bader_charge_e": -0.31}], "atoms_within_3.5_Å_of_the_moving_H_xyz": "H 0.00 0.00 0.00; Ga 1.41 -0.39 0.51; O -1.02 1.58 -1.42; O 2.00 0.78 -1.16; O 0.31 -2.12 1.18; O 1.59 -0.03 2.38; O -1.14 2.14 1.68; O -2.53 -0.99 1.23; Ga -0.39 -3.06 -0.15; Ga -1.82 2.52 -0.05; In 0.68 1.47 -2.69; O 0.12 -0.70 -3.14; O 3.04 -1.41 0.49; In 0.27 1.46 3.10", "imaginary_wavenumber_cm⁻¹": 123}, "end": {"hydrogen_is": "H on metal", "hydrogen": [{"nearest_O_Å": 2.408, "its_metals": "Ga at 1.62 Å (4 O), In at 2.18 Å (5 O)", "Bader_charge_e": -0.42}]}, "end_over_the_start_eV": {"r²SCAN": 1.32, "HSE06": 1.37, "DD-PBE0": 1.4, "HISS": 1.61}, "barrier_eV": {"r²SCAN": 1.62, "HSE06": 1.65, "DD-PBE0": 1.67, "HISS": 1.8, "HSE06, relaxed": 1.67}, "barrier's_range_across_methods": {"eV": 0.18, "percent_of_their_mean": 10}, "zero-point_change_eV": -0.05, "rates": {"100 °C": {"prefactor_THz": 21.0, "log10_of_the_rate_per_second": {"r²SCAN": -8.6, "HSE06": -9.0, "DD-PBE0": -9.2, "HISS": -11.0, "HSE06, relaxed": -9.2}, "range_in_decades": 2.4, "H's_rate_over_D's": 1.2}, "250 °C": {"prefactor_THz": 17.0, "log10_of_the_rate_per_second": {"r²SCAN": -2.4, "HSE06": -2.7, "DD-PBE0": -2.8, "HISS": -4.1, "HSE06, relaxed": -2.8}, "range_in_decades": 1.7, "H's_rate_over_D's": 1.1}, "400 °C": {"prefactor_THz": 16.0, "log10_of_the_rate_per_second": {"r²SCAN": 1.0, "HSE06": 0.8, "DD-PBE0": 0.7, "HISS": -0.3, "HSE06, relaxed": 0.7}, "range_in_decades": 1.3, "H's_rate_over_D's": 1.1}}, "notes": ["At the end, relaxing in HSE06 led to another structure, with a move of 1.0 Å, so that has no value."]}], "notes": ["The search ended while the defect was still finding lower forms, so few of this one's hops were tried."]}], "note_on_the_runs": "A run of rough relaxations has up to four, with the time of all and the steps of the longest.", "run_times": ["rough r²SCAN relaxations of a search, in our DFT code, 45 runs (174 atoms): 461 to 3,259 s each on 4 vCPUs (AMD EPYC, AMD EPYC 9755, Intel Xeon).", "rough r²SCAN bands, with their saddles and descents, in our DFT code, 23 runs (174 atoms): 323 to 11,929 s each on 4 vCPUs (AMD EPYC, Intel Xeon).", "rough r²SCAN bands, with their saddles and descents, in our DFT code, 60 runs (174 atoms): 123 to 3,931 s each on 8 vCPUs (AMD EPYC, AMD EPYC 9755, Intel Xeon).", "r²SCAN saddle search and single point, in our DFT code, 4 runs (174 atoms): 186 to 496 s each on 8 vCPUs (AMD EPYC, AMD EPYC 9755, Intel Xeon).", "single points in HSE06, DD-PBE0, HISS, with the search for lower states, in our DFT code, 6 runs (174 atoms): 41 to 63 s each on one H100.", "HSE06 saddle search and single point, in our DFT code, 3 runs (174 atoms): 32 to 43 s each on one H100.", "r²SCAN relaxation and single point, in our DFT code, 3 runs (174 atoms): 155 to 452 s each on 8 vCPUs (AMD EPYC, AMD EPYC 9755, Intel Xeon).", "HSE06 relaxation and single point, in our DFT code, 3 runs (174 atoms): 24 to 27 s each on one H100.", "the whole cell's rough r²SCAN force constants, by finite differences, in our DFT code, 4 runs (174 atoms): 208 to 297 s each on one H100.", "single point with r²SCAN, then the RPA, in our DFT code, 2 runs (174 atoms): 105 to 112 s each on one H100."]}